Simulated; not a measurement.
{"series": "Thermal ALD from Ti(N(CH3)2)3Cp and AlI3 and then H2", "what_changes": "the film or its face", "about": "These values are gathered from the members' own records, and the series may have further members that aren't given here. A pair of members is compared in the methods that have both. The methods disagree on it if two put it in opposite orders, each by more than any stated margin, and it's otherwise too close to tell if one is within that margin. Signs are counted likewise. A percentage is null where the mean size is within the margin. Agreement between methods doesn't show that they're right.", "quantities": [{"quantity": "the lowest temperature at which one dose of the precursor by itself leaves a C atom a nm² in broken ligands, in K", "methods_and_checks": ["Our own mean-field simulations of thermal ALD on one face of the film, every 25 °C from 50 to 650 °C, with rate constants from plane-wave DFT: rev-vdW-DF2's structures and vibrations, and each functional's single points. Doses are 10 Pa of the precursor for 2 s and 100 Pa of each co-reactant for 10 s. optB88-vdW is close kin to rev-vdW-DF2, and RPBE has no dispersion, which can give a molecule a false barrier to landing. The model has only the film's own surface and buries free carbon only where a quantity says so, so it can miss the decomposition that ends a real window. It assumes that by-products never return, so that an uphill cycle can run, that a dose of Si or B limits itself, and that just one layer of a compound film can react in a cycle, and mixes freely. It also assumes that H and a co-reactant's own species don't crowd the precursor's, though in DFT's layers they do. Many windows rest on that, so a note gives rev-vdW-DF2's value with shared crowding where it differs. Each cycle has its own list of steps, whose choice can change a carbon-bearing precursor's growth hundreds of times, and decide whether there is any. A full layer can jam, since a step's products need their whole size in it, which can give a false lack of growth. Growth can be very sensitive to those sizes: making one residue 7% smaller cut one cycle's a hundredfold, and giving fragments that differ only in H their own sizes, in place of one, moved some onsets by over 200 K, in several functionals alike. Growth counts as the film's where it's near its composition, the precursor doesn't go on depositing with its residues, and no one foreign solid stays favoured, with over one atom a nm² of its foreign elements on the face, through all the doses (in unlimited growth, the precursor's) of the last cycle, or of most of the last ones where they swing. One usually is after some dose, so a real film may be impure. Growth doesn't count as self-limited where a longer dose of the precursor, or of a co-reactant with Al or Zn, was found to raise the deposit steeply, to several layers. All four functionals put every checked deposition from a halide, a carbonyl or RuO4 too far uphill, by about half of its enthalpy's mean size, so a lack of growth, or etching, may be false even where they agree. This model missed our pass mark against published processes (70% of each outcome right, and temperatures within 50 K, better than guessing their median and 75% in order). So did an earlier version, whose cases guided its changes. It ran at its own doses, on flat faces, and is fitted to no case, but wasn't built blind to any. Growth counted, self-limited or not, at any temperature that the paper tried, unless one foreign solid stayed favoured. The figures are rev-vdW-DF2's. Its new cases are too few for a pass. Of 6 processes that grew the metal, it grew it in 3, but all of those are just old cases with one more dose. In 6 that grew an oxide or a nitride, it grew no metal, but nothing else either. For 7 precursors, its temperatures of decomposition were a mean 219 K from the published ones (42% of the absolute temperature; +162 K with its sign), or 120 K (23%; +40 K) if their carbon can become graphite, against 85 K for guessing their median. Many of the published ones are only upper bounds, and one is disputed. On the old cases, which are no test of the changes, it grew the metal in 19 of the 24 that did (RPBE in 4, and rev-vdW-DF2 in 2 if every adsorbate crowds every other), and wrongly in 3 of the 11 that didn't. It was off by 78 K (16%; +58 K) in 18 lowest reported temperatures of growth, against 47 K for guessing, and by 267 K (50%; +255 K) in 8 of decomposition, or 126 K (24%; +37 K) with graphite, against 86 K. Temperatures outside 50 to 650 °C count as those ends, and without graphite 9 of the 15 precursors didn't decompose below 650 °C. Most of the processes that grew the metal burn the ligands of Ru, Rh or Ir, and none confirms the model's growth from a chloride, or of a silicide or an aluminide. The model also missed our pass mark on published processes for Co, Cu, Ni, Pt, W and four nitrides, with no silicide or aluminide among them. They were listed beforehand, but the model was then changed after runs on closely related cycles, and a few weren't calculated. In rev-vdW-DF2 it grew the metal in 13 of 15 that did (7 if every adsorbate crowds every other, and 4 in RPBE), though two of those were only a Cu precursor's own decomposition. The count stayed at 13 until more of nitrogen's steps were added, which made it 14, but that came after these results had been seen, so the gain is no test. It grew the metal in just 2 of 12 more that had been set aside as poorer tests. It grew a conducting nitride in 2 of 10 that did, and only from 450 °C. Of 28 that gave an oxide, another nitride or nothing, it wrongly grew the conductor in 11 (4 with that crowding), and nothing in 14. With O₂ or O₃ as the only co-reactant, all 12 processes of Co, Cu, Ni and W really gave oxides, but it gave the metal in 7. It was off by a mean 122 K (23% of the absolute temperature; +89 K with its sign) in 11 lowest reported temperatures of growth, most of all on the nitrides, against 79 K for guessing their median. In 11 temperatures of decomposition, many only bounds and none on Cu or Ni, it was off by 264 K (51%; +264 K), or 135 K (26%; +84 K) with graphite, against 66 K. Those figures count as 650 °C the 2 that didn't grow below that, and the 7 that didn't decompose (1 with graphite)."], "members": [{"member": "Al₃Ti(110)", "note": "None up to 923 K in RPBE. The precursor's carbon has no sink in the model's main runs, so any that stays shuts the face, and limits the growth by assumption. A lack of deposition by the precursor alone, or a window's upper end, is therefore no sign that it's stable. In the other limit, if its carbon can also become graphite with no barrier, which may be too easy, the precursor alone still stops up to 650 °C in rev-vdW-DF2. Other residues, or fragments that don't reach bare C, can still shut the face, so that is no sign of stability either.", "rev-vdW-DF2": 398.0, "r²SCAN+rVV10": 423.0, "optB88-vdW": 423.0}, {"member": "γ-TiAl(110)", "note": "None up to 923 K in RPBE. Perhaps lower in rev-vdW-DF2 and r²SCAN+rVV10. With shared crowding, 348 K. The precursor's carbon has no sink in the model's main runs, so any that stays shuts the face, and limits the growth by assumption. A lack of deposition by the precursor alone, or a window's upper end, is therefore no sign that it's stable. In the other limit, if its carbon can also become graphite with no barrier, which may be too easy, the precursor alone still stops up to 650 °C in rev-vdW-DF2. Other residues, or fragments that don't reach bare C, can still shut the face, so that is no sign of stability either. Near or below the simulated amounts of C*, DFT's layers rebuild the face or react, so their saturation is unsure, and a real face may go on reacting.", "rev-vdW-DF2": 323.0, "r²SCAN+rVV10": 323.0, "optB88-vdW": 348.0}], "agreement": {"margin": 25.0, "all methods": {"on_each_member's_sign": {"agree": 2, "disagree": 0}, "on_each_pair's_order": {"agree": 1, "disagree": 0}}, "r²SCAN+rVV10 against rev-vdW-DF2": {"on_each_member's_sign": {"agree": 2, "disagree": 0}, "on_each_pair's_order": {"agree": 1, "disagree": 0}, "mean_difference": 12.5, "mean_absolute_difference_as_percent_of_the_mean_size": 3.5, "mean_absolute_difference_in_changes_between_members_as_percent_of_their_mean_size": 33.3}, "optB88-vdW against rev-vdW-DF2": {"on_each_member's_sign": {"agree": 2, "disagree": 0}, "on_each_pair's_order": {"agree": 1, "disagree": 0}, "mean_difference": 25.0, "mean_absolute_difference_as_percent_of_the_mean_size": 6.9, "mean_absolute_difference_in_changes_between_members_as_percent_of_their_mean_size": 0.0}}}, {"quantity": "the width of the film's window of self-limited growth up to 400 °C, in K (25 for each temperature in it)", "methods_and_checks": ["Our own mean-field simulations of thermal ALD on one face of the film, every 25 °C from 50 to 650 °C, with rate constants from plane-wave DFT: rev-vdW-DF2's structures and vibrations, and each functional's single points. Doses are 10 Pa of the precursor for 2 s and 100 Pa of each co-reactant for 10 s. optB88-vdW is close kin to rev-vdW-DF2, and RPBE has no dispersion, which can give a molecule a false barrier to landing. The model has only the film's own surface and buries free carbon only where a quantity says so, so it can miss the decomposition that ends a real window. It assumes that by-products never return, so that an uphill cycle can run, that a dose of Si or B limits itself, and that just one layer of a compound film can react in a cycle, and mixes freely. It also assumes that H and a co-reactant's own species don't crowd the precursor's, though in DFT's layers they do. Many windows rest on that, so a note gives rev-vdW-DF2's value with shared crowding where it differs. Each cycle has its own list of steps, whose choice can change a carbon-bearing precursor's growth hundreds of times, and decide whether there is any. A full layer can jam, since a step's products need their whole size in it, which can give a false lack of growth. Growth can be very sensitive to those sizes: making one residue 7% smaller cut one cycle's a hundredfold, and giving fragments that differ only in H their own sizes, in place of one, moved some onsets by over 200 K, in several functionals alike. Growth counts as the film's where it's near its composition, the precursor doesn't go on depositing with its residues, and no one foreign solid stays favoured, with over one atom a nm² of its foreign elements on the face, through all the doses (in unlimited growth, the precursor's) of the last cycle, or of most of the last ones where they swing. One usually is after some dose, so a real film may be impure. Growth doesn't count as self-limited where a longer dose of the precursor, or of a co-reactant with Al or Zn, was found to raise the deposit steeply, to several layers. All four functionals put every checked deposition from a halide, a carbonyl or RuO4 too far uphill, by about half of its enthalpy's mean size, so a lack of growth, or etching, may be false even where they agree. This model missed our pass mark against published processes (70% of each outcome right, and temperatures within 50 K, better than guessing their median and 75% in order). So did an earlier version, whose cases guided its changes. It ran at its own doses, on flat faces, and is fitted to no case, but wasn't built blind to any. Growth counted, self-limited or not, at any temperature that the paper tried, unless one foreign solid stayed favoured. The figures are rev-vdW-DF2's. Its new cases are too few for a pass. Of 6 processes that grew the metal, it grew it in 3, but all of those are just old cases with one more dose. In 6 that grew an oxide or a nitride, it grew no metal, but nothing else either. For 7 precursors, its temperatures of decomposition were a mean 219 K from the published ones (42% of the absolute temperature; +162 K with its sign), or 120 K (23%; +40 K) if their carbon can become graphite, against 85 K for guessing their median. Many of the published ones are only upper bounds, and one is disputed. On the old cases, which are no test of the changes, it grew the metal in 19 of the 24 that did (RPBE in 4, and rev-vdW-DF2 in 2 if every adsorbate crowds every other), and wrongly in 3 of the 11 that didn't. It was off by 78 K (16%; +58 K) in 18 lowest reported temperatures of growth, against 47 K for guessing, and by 267 K (50%; +255 K) in 8 of decomposition, or 126 K (24%; +37 K) with graphite, against 86 K. Temperatures outside 50 to 650 °C count as those ends, and without graphite 9 of the 15 precursors didn't decompose below 650 °C. Most of the processes that grew the metal burn the ligands of Ru, Rh or Ir, and none confirms the model's growth from a chloride, or of a silicide or an aluminide. The model also missed our pass mark on published processes for Co, Cu, Ni, Pt, W and four nitrides, with no silicide or aluminide among them. They were listed beforehand, but the model was then changed after runs on closely related cycles, and a few weren't calculated. In rev-vdW-DF2 it grew the metal in 13 of 15 that did (7 if every adsorbate crowds every other, and 4 in RPBE), though two of those were only a Cu precursor's own decomposition. The count stayed at 13 until more of nitrogen's steps were added, which made it 14, but that came after these results had been seen, so the gain is no test. It grew the metal in just 2 of 12 more that had been set aside as poorer tests. It grew a conducting nitride in 2 of 10 that did, and only from 450 °C. Of 28 that gave an oxide, another nitride or nothing, it wrongly grew the conductor in 11 (4 with that crowding), and nothing in 14. With O₂ or O₃ as the only co-reactant, all 12 processes of Co, Cu, Ni and W really gave oxides, but it gave the metal in 7. It was off by a mean 122 K (23% of the absolute temperature; +89 K with its sign) in 11 lowest reported temperatures of growth, most of all on the nitrides, against 79 K for guessing their median. In 11 temperatures of decomposition, many only bounds and none on Cu or Ni, it was off by 264 K (51%; +264 K), or 135 K (26%; +84 K) with graphite, against 66 K. Those figures count as 650 °C the 2 that didn't grow below that, and the 7 that didn't decompose (1 with graphite)."], "members": [{"member": "Al₃Ti(110)", "note": "The precursor's carbon has no sink in the model's main runs, so any that stays shuts the face, and limits the growth by assumption. A lack of deposition by the precursor alone, or a window's upper end, is therefore no sign that it's stable. In the other limit, if its carbon can also become graphite with no barrier, which may be too easy, the precursor alone still stops up to 650 °C in rev-vdW-DF2. Other residues, or fragments that don't reach bare C, can still shut the face, so that is no sign of stability either. In rev-vdW-DF2 at 350 to 400 °C a dose converts or removes nearly all of the main solid in the one layer within reach, so with a deeper reach it might go on.", "rev-vdW-DF2": 0.0, "r²SCAN+rVV10": 0.0, "optB88-vdW": 0.0, "RPBE": 0.0}, {"member": "γ-TiAl(110)", "note": "The precursor's carbon has no sink in the model's main runs, so any that stays shuts the face, and limits the growth by assumption. A lack of deposition by the precursor alone, or a window's upper end, is therefore no sign that it's stable. In the other limit, if its carbon can also become graphite with no barrier, which may be too easy, the precursor alone still stops up to 650 °C in rev-vdW-DF2. Other residues, or fragments that don't reach bare C, can still shut the face, so that is no sign of stability either. In rev-vdW-DF2 at 350 to 400 °C a dose converts or removes nearly all of the main solid in the one layer within reach, so with a deeper reach it might go on. Near or below the simulated amounts of C* and I*, DFT's layers rebuild the face or react, so their saturation is unsure, and a real face may go on reacting.", "rev-vdW-DF2": 0.0, "r²SCAN+rVV10": 0.0, "optB88-vdW": 0.0, "RPBE": 0.0}], "agreement": {"margin": 25.0, "all methods but RPBE": {"on_each_member's_sign": {"agree": 0, "disagree": 0, "too_close_to_tell": 2}, "on_each_pair's_order": {"agree": 0, "disagree": 0, "too_close_to_tell": 1}}, "all methods": {"on_each_member's_sign": {"agree": 0, "disagree": 0, "too_close_to_tell": 2}, "on_each_pair's_order": {"agree": 0, "disagree": 0, "too_close_to_tell": 1}}, "r²SCAN+rVV10 against rev-vdW-DF2": {"on_each_member's_sign": {"agree": 0, "disagree": 0, "too_close_to_tell": 2}, "on_each_pair's_order": {"agree": 0, "disagree": 0, "too_close_to_tell": 1}, "mean_difference": 0.0, "mean_absolute_difference_as_percent_of_the_mean_size": null, "mean_absolute_difference_in_changes_between_members_as_percent_of_their_mean_size": null}, "optB88-vdW against rev-vdW-DF2": {"on_each_member's_sign": {"agree": 0, "disagree": 0, "too_close_to_tell": 2}, "on_each_pair's_order": {"agree": 0, "disagree": 0, "too_close_to_tell": 1}, "mean_difference": 0.0, "mean_absolute_difference_as_percent_of_the_mean_size": null, "mean_absolute_difference_in_changes_between_members_as_percent_of_their_mean_size": null}, "RPBE against rev-vdW-DF2": {"on_each_member's_sign": {"agree": 0, "disagree": 0, "too_close_to_tell": 2}, "on_each_pair's_order": {"agree": 0, "disagree": 0, "too_close_to_tell": 1}, "mean_difference": 0.0, "mean_absolute_difference_as_percent_of_the_mean_size": null, "mean_absolute_difference_in_changes_between_members_as_percent_of_their_mean_size": null}}}]}